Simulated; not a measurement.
{"formula": "TiSeO3F2", "space_group": "P2_1/c", "property": "Bader charges", "method": {"name": "r²SCAN+rVV10, with Bader's analysis of the density", "program": "our DFT code", "known_error": "In our tests on over 100 crystals, our DFT code's and VASP's mean charges of an element differed by 0.01 e in the median, and by about 0.3 e at most, in perchlorates, where our DFT code's match a calculation with all the electrons."}, "notes": ["Sites are numbered by element in the order of the structure's list, and are given only where an element's atoms differ by 0.05 e or more.", "A Bader charge is not an oxidation state: in a salt it's usually smaller, and in an alloy it also counts how the atoms share the space.", "Our own script averages the atoms' charges, and gives any maximum of the density on a bond between two like atoms of a non-metal or metalloid to those atoms.", "The remaining notes are on the crystal's structure and ground state.", "In a wide-gap oxide of Ti, V, Nb, Ta, Mo or W, the gap in r²SCAN+rVV10 is typically 0 to 15% below the measured edge of absorption, by our tests."], "values": {"mean_charges_e": {"Ti": 2.46, "Se": 2.23, "O": -1.1, "F": -0.7}, "charges_of_unlike_sites_e": {"O1": -1.04, "O2": -1.13, "O3": -1.13, "O4": -1.12, "O5": -1.11, "O6": -1.06, "F1": -0.73, "F2": -0.74, "F3": -0.65, "F4": -0.66}, "mean_basin_volumes_Å3": {"Ti": 6.8, "Se": 13.2, "O": 14.7, "F": 15.2}}, "structure": {"cell": {"a": 6.524, "b": 7.309, "c": 17.319, "beta": 112.12}, "sites": [["Ti", "4e", 0.1171, 0.1015, 0.372], ["Ti", "4e", 0.1216, 0.5792, 0.3723], ["Se", "4e", 0.3387, 0.1592, 0.642], ["Se", "4e", 0.4448, 0.6614, 0.6433], ["O", "4e", 0.052, 0.1589, 0.8732], ["O", "4e", 0.1656, 0.1622, 0.1292], ["O", "4e", 0.1828, 0.5209, 0.1466], ["O", "4e", 0.394, 0.52, 0.3547], ["O", "4e", 0.4074, 0.1585, 0.3678], ["O", "4e", 0.4772, 0.6793, 0.7511], ["F", "4e", 0.0168, 0.0972, 0.2494], ["F", "4e", 0.1953, 0.6586, 0.8603], ["F", "4e", 0.2175, 0.0629, 0.4828], ["F", "4e", 0.2649, 0.6093, 0.4833]], "relaxed_in": "r²SCAN+rVV10", "starting_structure": "a guess, made by putting other elements into another crystal's structure, and relaxing or resizing it with learned potentials"}, "ground_state": {"method": "r²SCAN+rVV10", "program": "our DFT code", "energy_above_hull_meV_per_atom": 0, "magnetic_order": "none"}, "run_times": {"this_property": ["Our DFT code, r²SCAN+rVV10 single point with Bader charges (56 atoms, 60 k-points): 72 s on 16 vCPUs (AMD EPYC)."]}}